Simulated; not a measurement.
{"series": "Slip in hcp Os", "what_changes": "the fault or slip", "about": "These values are gathered from the members' own records, and the series may have further members that aren't given here. A pair of members is compared in the methods that have both. The methods disagree on it if two put it in opposite orders, each by more than any stated margin, and it's otherwise too close to tell if one is within that margin. Signs are counted likewise. A percentage is null where the mean size is within the margin. Agreement between methods doesn't show that they're right.", "quantities": [{"quantity": "the highest energy on the straight path, in mJ/m²", "methods_and_checks": ["r²SCAN relaxed a member in the DFT code, with plane waves and PAW, and any other functional is a single point on that structure, scaled to its own volume but for HSE06 and TASK. The energy of slip hasn't been checked against measurements."], "members": [{"member": "slip by 1/3[-1 -1 2 3] on (1 1 -2 2)", "r2SCAN": 3229.0, "PBEsol": 3365.0, "RPBE": 2975.0, "LDA": 3403.0}, {"member": "slip by 1/3[-1 2 -1 0] on (1 0 -1 0)", "note": "The free path has a cusp or a jump between two of its points, so its true top may lie between them.", "r2SCAN": 1580.0, "PBEsol": 1599.0, "RPBE": 1437.0, "LDA": 1632.0}, {"member": "slip by 1/3[-1 2 -1 0] on (1 0 -1 1)", "r2SCAN": 2219.0, "PBEsol": 2271.0, "RPBE": 2026.0, "LDA": 2290.0}, {"member": "slip by 1/3[1 -1 0 0] on (0 0 0 1)", "r2SCAN": 1365.0, "PBEsol": 1355.0, "RPBE": 1226.0, "LDA": 1381.0}, {"member": "slip by 1/3[2 -1 -1 0] on (0 0 0 1)", "r2SCAN": 2021.0, "PBEsol": 2046.0, "RPBE": 1833.0, "LDA": 2075.0}], "agreement": {"margin": 5.0, "all methods": {"on_each_member's_sign": {"agree": 5, "disagree": 0}, "on_each_pair's_order": {"agree": 10, "disagree": 0}}, "PBEsol against r2SCAN": {"on_each_member's_sign": {"agree": 5, "disagree": 0}, "on_each_pair's_order": {"agree": 10, "disagree": 0}, "mean_difference": 44.4, "mean_absolute_difference_as_percent_of_the_mean_size": 2.3, "mean_absolute_difference_in_changes_between_members_as_percent_of_their_mean_size": 7.4}, "RPBE against r2SCAN": {"on_each_member's_sign": {"agree": 5, "disagree": 0}, "on_each_pair's_order": {"agree": 10, "disagree": 0}, "mean_difference": -183.0, "mean_absolute_difference_as_percent_of_the_mean_size": 8.8, "mean_absolute_difference_in_changes_between_members_as_percent_of_their_mean_size": 6.4}, "LDA against r2SCAN": {"on_each_member's_sign": {"agree": 5, "disagree": 0}, "on_each_pair's_order": {"agree": 10, "disagree": 0}, "mean_difference": 73.4, "mean_absolute_difference_as_percent_of_the_mean_size": 3.5, "mean_absolute_difference_in_changes_between_members_as_percent_of_their_mean_size": 7.7}}}, {"quantity": "the highest energy on the path that relaxes sideways, in mJ/m²", "methods_and_checks": ["r²SCAN relaxed a member in the DFT code, with plane waves and PAW, and any other functional is a single point on that structure, scaled to its own volume but for HSE06 and TASK. The energy of slip hasn't been checked against measurements."], "members": [{"member": "slip by 1/3[-1 -1 2 3] on (1 1 -2 2)", "r2SCAN": 2938.0, "PBEsol": 3038.0, "RPBE": 2705.0, "LDA": 3069.0}, {"member": "slip by 1/3[-1 2 -1 0] on (1 0 -1 0)", "note": "The free path has a cusp or a jump between two of its points, so its true top may lie between them.", "r2SCAN": 1512.0, "PBEsol": 1527.0, "RPBE": 1374.0, "LDA": 1558.0}, {"member": "slip by 1/3[-1 2 -1 0] on (1 0 -1 1)", "r2SCAN": 1944.0, "PBEsol": 2024.0, "RPBE": 1790.0, "LDA": 2047.0}, {"member": "slip by 1/3[2 -1 -1 0] on (0 0 0 1)", "r2SCAN": 1359.0, "PBEsol": 1349.0, "RPBE": 1221.0, "LDA": 1375.0}], "agreement": {"margin": 5.0, "all methods": {"on_each_member's_sign": {"agree": 4, "disagree": 0}, "on_each_pair's_order": {"agree": 6, "disagree": 0}}, "PBEsol against r2SCAN": {"on_each_member's_sign": {"agree": 4, "disagree": 0}, "on_each_pair's_order": {"agree": 6, "disagree": 0}, "mean_difference": 46.2, "mean_absolute_difference_as_percent_of_the_mean_size": 2.6, "mean_absolute_difference_in_changes_between_members_as_percent_of_their_mean_size": 7.6}, "RPBE against r2SCAN": {"on_each_member's_sign": {"agree": 4, "disagree": 0}, "on_each_pair's_order": {"agree": 6, "disagree": 0}, "mean_difference": -166.0, "mean_absolute_difference_as_percent_of_the_mean_size": 8.6, "mean_absolute_difference_in_changes_between_members_as_percent_of_their_mean_size": 5.8}, "LDA against r2SCAN": {"on_each_member's_sign": {"agree": 4, "disagree": 0}, "on_each_pair's_order": {"agree": 6, "disagree": 0}, "mean_difference": 74.0, "mean_absolute_difference_as_percent_of_the_mean_size": 3.8, "mean_absolute_difference_in_changes_between_members_as_percent_of_their_mean_size": 7.8}}}]}